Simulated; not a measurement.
{"property": "nucleation of a metal on a surface: a small cluster, flat against heaped", "metal": "Ir", "atoms": 5, "substrate": "W(110)", "series": ["Ir clusters on W(110), by the number of atoms", "Clusters of 5 atoms on W(110), by the metal", "Clusters of 5 Ir atoms, by the substrate"], "slab": "The slab was cut from the bulk crystal, and its lowest 48 atoms are held. Its cell has 96 atoms.", "method": "Plane-wave PAW DFT, with a dipole correction, a 3×3 k-mesh and 0.15 eV of Gaussian smearing, from which the energies are extrapolated to none. r²SCAN+rVV10 (cutoff 570 eV) chose the structures. RPBE (420 eV) and PBEsol (420 eV) relaxed those again wherever they give a value, with no wider search. Each of these has its own lattice constant. In the DFT code each final energy had a search for lower electronic states with collinear spins, which doesn't try every magnetic order. There is no spin–orbit, zero-point or thermal term, and no vibrations were calculated. The free atom is in each method's lowest state, which needn't be the real atom's.", "search": "The learned potentials PET-MAD-S v1.6.0 and PET-OMat-S v1.0.0 (with D3) relaxed 216 random, grown and altered starts, and any that split or came within 4.3 Å of its periodic image was dropped. r²SCAN+rVV10 at 450 eV on a 2×2 k-mesh shifted off Γ began to relax 14 of their low structures, and went on with 4, of which 2 had the full settings. A potential also chose some of the relaxations' steps, but every structure here ends on DFT's own forces (at most 0.06 eV/Å, or 0.08 in the other relaxed methods).", "definitions": "A cluster is heaped if an atom sits on top of others, or stands over 1.2 Å above one and clearly further from the slab, so an upright one counts. Any other is called flat, and can be tilted, puckered or even three-dimensional. Either may be a saddle. One under which a bond of the slab has parted counts apart, as reacted. Reactions, alloying and defects weren't searched for. But for their difference, the energies are of the lower of flat and heaped, and a positive binding is a gain.", "known_errors": "This method missed our own marks against measurements. In r²SCAN+rVV10, dimers' binding on metals had a median error of 47% (0.09 eV; always guessing the measured median gives 34%), too strong in 6 of 14, with the right sign in 10 of 11 changes over 0.1 eV. Lone atoms' binding, nearly all on metals, had a median error of 26% (0.53 eV; always guessing the measured median gives 15%), too strong in 21 of 26, with the right sign in 48 of 62 changes over 0.1 eV. Whether the flat cluster of six is the lower gave the observed wetting in 50 of 59 pairs, and wrongly said 'wets' in 9 and 'does not wet' in 0, while guessing that metals alone are wetted gets 50. No nitride, silica or passivated face was among these. A search of twice the effort from another seed, on 25 random pairs of this sort, ended over 0.1 eV lower for 8 of 129 structures and as much higher for 1 (by at most 1.2 eV, or 11% of that one's binding against free atoms). It found 6 forms that the first hadn't, and missed 3. With a denser mesh (and a metal one layer thicker) or a wider sheet, the binding per atom of 12 clusters of four against free atoms moved by at most 0.09 eV (2%). Heaped less flat moved by at most 0.11 eV (10% of its mean size), but for one case whose new search missed the lowest heap, by 2.0 eV.", "energies_eV": {"heaped less flat, for the whole cluster (positive if flat is lower)": {"r²SCAN+rVV10": 3.45, "RPBE": 3.15, "PBEsol": 3.27}, "binding per atom, against lone adatoms": {"r²SCAN+rVV10": 0.24, "RPBE": 0.15, "PBEsol": 0.27}, "binding of the last atom, against a lone adatom": {"r²SCAN+rVV10": 0.41, "RPBE": 0.3, "PBEsol": 0.46}, "energy per atom over the bulk metal": {"r²SCAN+rVV10": -0.42, "RPBE": -0.62, "PBEsol": -0.32}, "binding per atom, against free atoms": {"r²SCAN+rVV10": 8.0, "RPBE": 7.15, "PBEsol": 8.7}, "binding against two clusters, of 3 and 2 atoms": {"r²SCAN+rVV10": 0.82, "RPBE": 0.67, "PBEsol": 0.84}}, "agreement_on_the_sign": {"heaped less flat, for the whole cluster (positive if flat is lower)": "all 3 methods agree", "binding per atom, against lone adatoms": "all 3 methods agree"}, "structures_in_r²SCAN+rVV10": {"surface_cell_ang": [[10.95, -7.74], [7.3, 10.33]], "flat": {"shape": "a line", "raised_atoms": 0, "distances_between_neighbours_ang": [2.76, 2.76, 2.77, 2.77], "each_atom's_nearest_in_the_slab_ang": ["W 2.45, W 2.50, W 2.77", "W 2.48, W 2.49, W 2.78, W 2.81", "W 2.48, W 2.48, W 2.82, W 2.82", "W 2.48, W 2.49, W 2.78, W 2.81", "W 2.45, W 2.50, W 2.77"], "heights_over_the_clean_slab's_highest_atom_but_H_ang": [1.85, 1.85, 1.86, 1.85, 1.85], "largest_move_of_a_slab_atom_but_H_ang": 0.19, "bader_charge_e": -3.96, "atoms'_Hirshfeld_moments_muB": [0.0, 0.0, 0.0, 0.0, 0.0], "moment_of_the_cell_muB": 0.0, "work_function_eV": 4.55, "binding_within_the_cluster_lifted_off_and_frozen_eV": 9.46, "binding_of_that_frozen_cluster_to_the_slab_eV": 30.53, "distance_to_its_periodic_image_ang": 7.6, "atoms_from_its_middle_ang": ["Ir 5.53 0.04 0.00", "Ir 2.76 -0.02 0.00", "Ir 0.00 0.00 0.01", "Ir -2.76 0.02 0.00", "Ir -5.53 -0.04 0.00"], "nearest_slab_atoms_ang": ["W -6.47 -1.38 -1.82", "W 6.47 1.38 -1.82", "W -1.69 1.39 -1.77", "W 1.69 -1.39 -1.77", "W -1.06 -1.37 -1.77", "W 1.06 1.37 -1.77", "W -3.77 -1.38 -1.79", "W 3.77 1.38 -1.79", "W 4.44 -1.36 -1.77", "W -4.44 1.36 -1.77", "W -7.21 1.28 -1.76", "W 7.21 -1.28 -1.76"]}, "heaped": {"shape": "three-dimensional", "raised_atoms": 1, "distances_between_neighbours_ang": [2.45, 2.51, 2.58, 2.68, 2.68, 2.74], "each_atom's_nearest_in_the_slab_ang": ["W 2.43, W 2.48, W 2.70", "W 2.48, W 2.61, W 2.76", "W 2.42, W 2.53, W 2.63", "W 3.36", "W 2.44, W 2.55, W 2.79"], "heights_over_the_clean_slab's_highest_atom_but_H_ang": [1.85, 1.98, 1.87, 3.42, 1.89], "largest_move_of_a_slab_atom_but_H_ang": 0.15, "bader_charge_e": -3.02, "atoms'_Hirshfeld_moments_muB": [0.0, 0.0, 0.0, 0.0, 0.0], "moment_of_the_cell_muB": 0.0, "work_function_eV": 4.78, "binding_within_the_cluster_lifted_off_and_frozen_eV": 13.98, "binding_of_that_frozen_cluster_to_the_slab_eV": 22.56, "distance_to_its_periodic_image_ang": 7.5, "atoms_from_its_middle_ang": ["Ir -2.15 2.74 -0.35", "Ir -1.29 0.14 -0.22", "Ir 1.90 -2.15 -0.33", "Ir 0.17 -1.21 1.22", "Ir 1.37 0.48 -0.31"], "nearest_slab_atoms_ang": ["W 1.31 -3.62 -2.15", "W -3.28 1.52 -2.13", "W 2.34 1.73 -2.16", "W -1.36 4.26 -2.14", "W -2.37 -1.02 -2.13", "W 3.21 -0.90 -2.10", "W 0.36 -1.00 -2.13", "W -0.39 1.69 -2.12", "W -4.10 4.14 -2.10", "W 4.06 -3.51 -2.11"]}}, "lone_adatom": {"binding_against_the_free_atom_eV": {"r²SCAN+rVV10": 7.76, "RPBE": 7.0, "PBEsol": 8.42}, "in_r²SCAN+rVV10": {"each_atom's_nearest_in_the_slab_ang": ["W 2.44, W 2.44"], "heights_over_the_clean_slab's_highest_atom_but_H_ang": [1.82], "largest_move_of_a_slab_atom_but_H_ang": 0.09, "bader_charge_e": -0.89, "atoms'_Hirshfeld_moments_muB": [0.0], "moment_of_the_cell_muB": 0.0, "work_function_eV": 4.79}}, "free_atom's_unpaired_electrons": {"r²SCAN+rVV10": 3.0, "RPBE": 3.0, "PBEsol": 3.0}, "bulk_metal_cohesive_energy_eV": {"r²SCAN+rVV10": 7.58, "RPBE": 6.53, "PBEsol": 8.38}, "clean_slab_in_r²SCAN+rVV10": {"work_function_eV": 4.98}, "other_runs": "Those of the lone adatom, the clean slab and the other references are in this pair's record of two atoms, and each smaller cluster's in its own.", "run_times": ["search for a cluster's structures on the learned potential PET-MAD-S v1.6.0 (101 atoms): 588 s on 8 vCPUs (AMD EPYC).", "search for a cluster's structures on the learned potential PET-OMat-S v1.0.0 (101 atoms): 762 s on 8 vCPUs (AMD EPYC).", "r²SCAN+rVV10 points of a first look at a cluster (first steps chosen on PET-MAD-S v1.6.0, corrected to them), in the DFT code, 10 runs (101 atoms): 269 to 1,141 s each on 16 vCPUs (AMD EPYC, Intel Xeon).", "r²SCAN+rVV10 points of a first look at a cluster (first steps chosen on PET-OMat-S v1.0.0, corrected to them), in the DFT code, 4 runs (101 atoms): 324 to 750 s each on 16 vCPUs (AMD EPYC, Intel Xeon).", "r²SCAN+rVV10 points that relax a cluster (first steps chosen on PET-OMat-S v1.0.0, corrected to them), in the DFT code (101 atoms): 456 s on 8 vCPUs (Intel Xeon).", "r²SCAN+rVV10 points that relax a cluster (first steps chosen on PET-MAD-S v1.6.0, corrected to them), in the DFT code (101 atoms): 315 s on 8 vCPUs (AMD EPYC).", "r²SCAN+rVV10 points that relax a cluster (first steps chosen on PET-MAD-S v1.6.0, corrected to them), in the DFT code (101 atoms): 1,852 s on 16 vCPUs (Intel Xeon).", "r²SCAN+rVV10 points that relax a cluster, with the search for lower states (first steps chosen on PET-OMat-S v1.0.0, corrected to them), in the DFT code (101 atoms): 1,576 s on 32 vCPUs (Intel Xeon).", "r²SCAN+rVV10 points that relax a cluster, with the search for lower states (first steps chosen on PET-MAD-S v1.6.0, corrected to them), in the DFT code (101 atoms): 930 s on 32 vCPUs (AMD EPYC).", "RPBE points that relax a cluster, with the search for lower states (first steps chosen on PET-OMat-S v1.0.0, corrected to them), in the DFT code (101 atoms): 279 s on 32 vCPUs (Intel Xeon).", "PBEsol points that relax a cluster, with the search for lower states (first steps chosen on PET-OMat-S v1.0.0, corrected to them), in the DFT code (101 atoms): 325 s on 32 vCPUs (Intel Xeon).", "r²SCAN+rVV10 single points of a cluster lifted off its slab, with the search for lower states, in the DFT code, 2 runs (5 atoms): 1,878 to 2,222 s each on 8 vCPUs (Intel Xeon).", "RPBE points that relax a cluster, with the search for lower states (first steps chosen on PET-MAD-S v1.6.0, corrected to them), in the DFT code (101 atoms): 445 s on 32 vCPUs (AMD EPYC).", "PBEsol points that relax a cluster, with the search for lower states (first steps chosen on PET-MAD-S v1.6.0, corrected to them), in the DFT code (101 atoms): 505 s on 32 vCPUs (AMD EPYC)."]}